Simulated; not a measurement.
{"property": "how strain changes a point defect's energies", "host": "4H-SiC", "formula": "SiC", "defect": "Ga on a site of Si paired with N on a site of C", "symbol": "Ga_Si–N_C", "method": "Plane-wave PAW DFT, in a supercell of 160 sites with one k-point away from Γ, Gaussian smearing of 0.01 eV and no symmetry, at 0 K and without vibrations, dispersion or spin–orbit coupling. Each charge starts from its own lowest site, structure and spin, which a search of many sites, rebonded shapes and random moves had found in r²SCAN and HSE06, without strain and with an older build. HSE06 relaxed the atoms to 0.005 eV/Å without strain, and to 0.01 at each strain of the series. DD-r²SCAN and r²SCAN each moved the atoms again, without strain. Each method has its own lattice and elastic constants, and its cutoff's middle is 510 eV in HSE06, 570 eV in DD-r²SCAN and 570 eV in r²SCAN. DD-r²SCAN is a dielectric-dependent global hybrid on r²SCAN, whose 15.1% of exact exchange is the inverse of r²SCAN's optical permittivity. G₀W₀ gives only the slope of the host's gap, on r²SCAN's orbitals and lattice and among 6×6×2 k-points. Each relaxed cell was searched for lower electronic states. A strained one starts from the unstrained structure and magnetic order, so another form may come lower under strain. Dipoles come from the stress less the perfect supercell's, averaged over the defect's own symmetry.", "known_error": "Against measurements, and as a share of their mean size, HSE06 missed the volumes of 12 dopants in Si, Ge, GaAs and diamond by 20% on average, the pressure shifts of 16 levels in Si, Ge, GaAs and InP by 19%, and the traceless dipoles of 6 defects in Si and diamond by 26%, with every clear sign right. Most of those levels' shifts are largely the band's own. No other host was checked, and so no oxide or nitride.", "definitions": "Strain and stress are positive in tension. The conventional cell's a lies along x and its b in the plane of x and y, and tensors are listed as xx, yy, zz, yz, xz and xy. The elastic dipole is minus the formation energy's slope in the strain, with the atoms' chemical potentials fixed. The relaxation volume is that energy's slope in the pressure, where 1 Å³ is 6.24 meV/GPa. It's the crystal's change of volume at a fixed number of sites. An atom's listed neighbours are only its nearest, and may leave out bonds that are over about a tenth longer. Under biaxial strain the crystal is a film on the named plane with a free face, and under uniaxial stress a bar along the named direction with free sides, both by linear elasticity. The values hold only for the printed form and its copies under the host's symmetry. Any form on an unlike site or along an unlike bond (basal instead of along c, or the reverse) wasn't strained, though it can lie close in energy and have slopes of the other sign.", "notes": [], "host_crystal": {"space_group": "P6_3mc", "a_b_c_Å": {"HSE06": [3.073, 3.073, 10.056], "DD-r²SCAN": [3.069, 3.069, 10.048], "r²SCAN": [3.078, 3.078, 10.077]}, "volume_per_atom_Å3": {"HSE06": 10.28, "DD-r²SCAN": 10.25, "r²SCAN": 10.33}, "bulk_modulus_GPa": {"HSE06": 232, "DD-r²SCAN": 235, "r²SCAN": 227}, "elastic_constants_in_HSE06_GPa": {"C11": 528, "C12": 115, "C13": 57, "C33": 577, "C44": 171, "C66": 207}, "band_gap_eV": {"HSE06": 3.15, "DD-r²SCAN": 3.51, "r²SCAN": 2.61}, "gap_under_pressure_meV_per_GPa": {"HSE06": 2.3, "DD-r²SCAN": 3.0, "r²SCAN": 2.3, "G₀W₀": 4.4}}, "states": [{"charge": 0, "net_spin_μB": 0, "structure_in_HSE06": {"point_group_within_0.1_Å": "3m", "in_words": "One Ga has 3 C at 1.97 Å and 1 N at 2.08 Å, and lies on a site of Si, which in the perfect crystal has 4 neighbours at a mean 1.89 Å. One N has 3 Si at 1.84 Å and 1 Ga at 2.08 Å, and lies on a site of C, which in the perfect crystal has 4 neighbours at a mean 1.88 Å.", "nearest_atoms_Å": ["Ga 0.00 0.00 -1.04", "N 0.00 0.00 1.04", "Si 1.54 -0.89 1.54", "Si 0.00 1.77 1.54", "Si -1.54 -0.89 1.54", "C 1.62 -0.94 -1.64", "C 0.00 1.87 -1.65", "C -1.62 -0.94 -1.65"]}, "Bader_charges_and_volumes_in_HSE06": "Ga +1.39 e and 9.7 Å³; N -2.28 e and 14.1 Å³; the perfect host's C -2.86 e and 16.3 Å³; the perfect host's Si +2.86 e and 4.3 Å³", "elastic_dipole_eV": {"HSE06": [2.1, 2.1, 2.3, 0.0, 0.0, 0.0], "DD-r²SCAN": [1.9, 1.9, 2.2, 0.0, 0.0, 0.0], "r²SCAN": [1.9, 1.9, 2.2, 0.0, 0.0, 0.0]}, "relaxation_volume_Å3": {"HSE06": 1.5, "DD-r²SCAN": 1.4, "r²SCAN": 1.4}, "slopes_of_the_formation_energy": {"meV_per_%_of_biaxial_strain": {"(0 0 1)": {"HSE06": -38, "DD-r²SCAN": -34, "r²SCAN": -35}}, "meV_per_%_of_strain_under_uniaxial_stress": {"[1 0 0]": {"HSE06": -15, "DD-r²SCAN": -14, "r²SCAN": -14}}}}], "agreement_of_the_methods": "Each of the defect's volumes and slopes has 3 methods. Of the 3 that aren't close to zero, they agree on every sign, and their range is a median 9% of the largest size.", "series_in_HSE06": {"hydrostatic_pressure": {"volume_change_%": [-1.5, 0.0, 1.5], "pressure_GPa": [3.6, 0.0, -3.38], "band_gap_eV": [3.153, 3.146, 3.138], "charge_0": {"change_in_formation_energy_meV": [33, 0, -33], "mean_distance_from_Ga_to_its_3_nearest_C_Å": [1.96, 1.969, 1.979], "mean_distance_from_N_to_its_3_nearest_Si_Å": [1.834, 1.843, 1.851]}}, "biaxial_strain_on_(0 0 1)": {"strain_%": [-2.0, -1.0, 0.0, 1.0, 2.0], "stress_GPa": [-13.7, -6.58, 0.0, 6.06, 11.62], "volume_change_per_unit_strain": 1.8, "band_gap_eV": [2.986, 3.073, 3.146, 3.145, 3.042], "charge_0": {"change_in_formation_energy_meV": [72, 37, 0, -38, -78], "mean_distance_from_Ga_to_its_3_nearest_C_Å": [1.941, 1.955, 1.969, 1.984, 2.0], "mean_distance_from_N_to_its_3_nearest_Si_Å": [1.814, 1.828, 1.843, 1.858, 1.873]}}, "uniaxial_stress_along_[1 0 0]": {"strain_%": [-1.0, 0.0, 1.0], "stress_GPa": [-5.12, 0.0, 4.87], "volume_change_per_unit_strain": 0.71, "band_gap_eV": [3.04, 3.146, 3.069], "charge_0": {"change_in_formation_energy_meV": [14, 0, -16], "mean_distance_from_Ga_to_its_3_nearest_C_Å": [1.964, 1.969, 1.975], "mean_distance_from_N_to_its_3_nearest_Si_Å": [1.837, 1.843, 1.849]}}}, "run_times": ["HSE06 relaxation and search for lower states of the perfect supercell, in the DFT code (160 atoms): 21 s on one H100.", "HSE06 relaxation and search for lower states, in the DFT code (160 atoms): 23 s on one H100.", "HSE06 relaxations and searches for lower states under strain of the perfect supercell, in the DFT code, 3 runs (160 atoms): 33 to 60 s each on one H200.", "HSE06 relaxations and searches for lower states under strain, in the DFT code (160 atoms): 162 s on one H100.", "DD-r²SCAN relaxation and search for lower states of the perfect supercell, in the DFT code (160 atoms): 26 s on one H100.", "DD-r²SCAN relaxation and search for lower states, in the DFT code (160 atoms): 29 s on one H100.", "r²SCAN relaxation and search for lower states of the perfect supercell, in the DFT code (160 atoms): 89 s on 8 vCPUs (AMD EPYC).", "r²SCAN relaxation and search for lower states, in the DFT code (160 atoms): 85 s on 8 vCPUs (AMD EPYC 9755)."]}